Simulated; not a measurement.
{"series": "On metals with an adatom, a metal atom takes 4 CO", "what_changes": "the surface", "about": "These values are gathered from the members' own records, and the series may have further members that aren't given here. A pair of members is compared in the methods that have both. The methods disagree on it if two put it in opposite orders, each by more than any stated margin, and it's otherwise too close to tell if one is within that margin. Signs are counted likewise. A percentage is null where the mean size is within the margin. Agreement between methods doesn't show that they're right.", "quantities": [{"quantity": "the energy to take up the last ligand, in eV", "methods_and_checks": ["A model of a step in thermal atomic layer etching. Materials and reagents are varied systematically, so this pair needn't be a known or workable etch. Each value is the energy of its equation's right side less the left, so a large positive one is a very unfavourable step. What isn't in square brackets is a gas. Each gas is the one written molecule, though some would condense or form dimers, as those of Al and Ga do strongly. Plane-wave PAW DFT, with no zero-point terms. Learned potentials proposed the structures, r²SCAN+rVV10 converged them, and any other method is a single point on those. RPBE has no dispersion term, so can put a state that dispersion binds, as it does a large adsorbed molecule, far too high. This sort of step hasn't been checked against measurements on surfaces."], "members": [{"member": "Co(0001) with an adatom", "note": "No reliable value was found."}, {"member": "Mo(110) with an adatom", "note": "[Mo with 3 CO] + CO → [Mo with 4 CO]. No carbonyl was checked against measurements, and these methods may all bind CO far too strongly. The hybrids bind two CO to gaseous CoCl₂, NiCl₂ and CuCl 24 to 59% more weakly than r²SCAN+rVV10 does. With 3 CO, a ligand lies over 0.3 Å nearer to a terrace atom than to the adatom, but still has a bond to both. The surface has reduced one CO or more, by their Bader charges. With 3 CO, a CO is bound side-on, by its O too. With 4 CO, a ligand lies over 0.3 Å nearer to a terrace atom than to the adatom, but still has a bond to both. With 4 CO, a CO is bound side-on, by its O too. By a learned potential, the surface with 3 CO on its Mo atom is metastable by about 0.3 eV.", "r²SCAN+rVV10": -2.3, "rev-vdW-DF2": -2.15, "RPBE": -1.47}, {"member": "Ni(111) with an adatom", "note": "[Ni with 3 CO] + CO → [Ni with 4 CO]. No carbonyl was checked against measurements, and these methods may all bind CO far too strongly. The hybrids bind two CO to gaseous CoCl₂, NiCl₂ and CuCl 24 to 59% more weakly than r²SCAN+rVV10 does. With 3 CO, a ligand is mainly bonded to a terrace atom. With 3 CO, a CO is bound side-on, by its O too. By a learned potential, the surface with 4 CO on its Ni atom is metastable by about 1.8 eV. Its own record lists a doubt.", "r²SCAN+rVV10": -1.3, "rev-vdW-DF2": -1.07, "RPBE": -1.01}, {"member": "Ru(0001) with an adatom", "note": "[Ru with 3 CO] + CO → [Ru with 4 CO]. No carbonyl was checked against measurements, and these methods may all bind CO far too strongly. The hybrids bind two CO to gaseous CoCl₂, NiCl₂ and CuCl 24 to 59% more weakly than r²SCAN+rVV10 does. With 3 CO, a CO is bound side-on, by its O too. With 4 CO, a CO is bound side-on, by its O too. By a learned potential, the surface with 4 CO on its Ru atom is metastable by about 0.4 eV. Its own record lists a doubt.", "r²SCAN+rVV10": -1.86, "rev-vdW-DF2": -1.67, "RPBE": -1.01}, {"member": "W(110) with an adatom", "note": "[W with 3 CO] + CO → [W with 4 CO]. No carbonyl was checked against measurements, and these methods may all bind CO far too strongly. The hybrids bind two CO to gaseous CoCl₂, NiCl₂ and CuCl 24 to 59% more weakly than r²SCAN+rVV10 does. With 3 CO, a ligand lies over 0.3 Å nearer to a terrace atom than to the adatom, but still has a bond to both. The surface has reduced one CO or more, by their Bader charges. With 3 CO, a CO is bound side-on, by its O too. With 4 CO, a ligand lies over 0.3 Å nearer to a terrace atom than to the adatom, but still has a bond to both. With 4 CO, a CO is bound side-on, by its O too. By a learned potential, the surface with 3 CO on its W atom is metastable by about 1.6 eV.", "r²SCAN+rVV10": -2.3, "rev-vdW-DF2": -2.15, "RPBE": -1.45}], "agreement": {"margin": 0.03, "rev-vdW-DF2 against r²SCAN+rVV10": {"on_each_member's_sign": {"agree": 4, "disagree": 0}, "on_each_pair's_order": {"agree": 5, "disagree": 0, "too_close_to_tell": 1}, "mean_difference": 0.18, "mean_absolute_difference_as_percent_of_the_mean_size": 9.3, "mean_absolute_difference_in_changes_between_members_as_percent_of_their_mean_size": 8.1}, "RPBE against r²SCAN+rVV10": {"on_each_member's_sign": {"agree": 4, "disagree": 0}, "on_each_pair's_order": {"agree": 4, "disagree": 0, "too_close_to_tell": 2}, "mean_difference": 0.705, "mean_absolute_difference_as_percent_of_the_mean_size": 36.3, "mean_absolute_difference_in_changes_between_members_as_percent_of_their_mean_size": 49.4}}}, {"quantity": "the energy for the atom to leave with its ligands, in eV", "methods_and_checks": ["A model of a step in thermal atomic layer etching. Materials and reagents are varied systematically, so this pair needn't be a known or workable etch. Each value is the energy of its equation's right side less the left, so a large positive one is a very unfavourable step. What isn't in square brackets is a gas. Each gas is the one written molecule, though some would condense or form dimers, as those of Al and Ga do strongly. Plane-wave PAW DFT, with no zero-point terms. Learned potentials proposed the structures, r²SCAN+rVV10 converged them, and any other method is a single point on those. RPBE has no dispersion term, so can put a state that dispersion binds, as it does a large adsorbed molecule, far too high. This sort of step hasn't been checked against measurements on surfaces."], "members": [{"member": "Co(0001) with an adatom", "note": "[Co with 4 CO] → [flat surface] + Co(CO)₄. No carbonyl was checked against measurements, and these methods may all bind CO far too strongly. The hybrids bind two CO to gaseous CoCl₂, NiCl₂ and CuCl 24 to 59% more weakly than r²SCAN+rVV10 does. By a learned potential, the surface with 4 CO on its Co atom is metastable by about 0.5 eV.", "r²SCAN+rVV10": 3.78, "rev-vdW-DF2": 3.28, "RPBE": 1.27}, {"member": "Mo(110) with an adatom", "note": "[Mo with 4 CO] → [flat surface] + Mo(CO)₄. No carbonyl was checked against measurements, and these methods may all bind CO far too strongly. The hybrids bind two CO to gaseous CoCl₂, NiCl₂ and CuCl 24 to 59% more weakly than r²SCAN+rVV10 does. With 4 CO, a ligand lies over 0.3 Å nearer to a terrace atom than to the adatom, but still has a bond to both. The surface has reduced one CO or more, by their Bader charges. With 4 CO, a CO is bound side-on, by its O too.", "r²SCAN+rVV10": 7.44, "rev-vdW-DF2": 6.8, "RPBE": 4.24}, {"member": "Ni(111) with an adatom", "note": "[Ni with 4 CO] → [flat surface] + Ni(CO)₄. No carbonyl was checked against measurements, and these methods may all bind CO far too strongly. The hybrids bind two CO to gaseous CoCl₂, NiCl₂ and CuCl 24 to 59% more weakly than r²SCAN+rVV10 does. By a learned potential, the surface with 4 CO on its Ni atom is metastable by about 1.8 eV. Its own record lists a doubt.", "r²SCAN+rVV10": 3.02, "rev-vdW-DF2": 2.6, "RPBE": 0.96}, {"member": "Ru(0001) with an adatom", "note": "[Ru with 4 CO] → [flat surface] + Ru(CO)₄. No carbonyl was checked against measurements, and these methods may all bind CO far too strongly. The hybrids bind two CO to gaseous CoCl₂, NiCl₂ and CuCl 24 to 59% more weakly than r²SCAN+rVV10 does. With 4 CO, a CO is bound side-on, by its O too. By a learned potential, the surface with 4 CO on its Ru atom is metastable by about 0.4 eV. Its own record lists a doubt.", "r²SCAN+rVV10": 4.05, "rev-vdW-DF2": 3.53, "RPBE": 1.74}, {"member": "W(110) with an adatom", "note": "[W with 4 CO] → [flat surface] + W(CO)₄. No carbonyl was checked against measurements, and these methods may all bind CO far too strongly. The hybrids bind two CO to gaseous CoCl₂, NiCl₂ and CuCl 24 to 59% more weakly than r²SCAN+rVV10 does. With 4 CO, a ligand lies over 0.3 Å nearer to a terrace atom than to the adatom, but still has a bond to both. The surface has reduced one CO or more, by their Bader charges. With 4 CO, a CO is bound side-on, by its O too.", "r²SCAN+rVV10": 7.98, "rev-vdW-DF2": 7.37, "RPBE": 4.85}], "agreement": {"margin": 0.03, "rev-vdW-DF2 against r²SCAN+rVV10": {"on_each_member's_sign": {"agree": 5, "disagree": 0}, "on_each_pair's_order": {"agree": 10, "disagree": 0}, "mean_difference": -0.538, "mean_absolute_difference_as_percent_of_the_mean_size": 10.2, "mean_absolute_difference_in_changes_between_members_as_percent_of_their_mean_size": 4.1}, "RPBE against r²SCAN+rVV10": {"on_each_member's_sign": {"agree": 5, "disagree": 0}, "on_each_pair's_order": {"agree": 10, "disagree": 0}, "mean_difference": -2.64, "mean_absolute_difference_as_percent_of_the_mean_size": 50.3, "mean_absolute_difference_in_changes_between_members_as_percent_of_their_mean_size": 22.8}}}, {"quantity": "the energy of the whole removal from this site, in eV", "methods_and_checks": ["A model of a step in thermal atomic layer etching. Materials and reagents are varied systematically, so this pair needn't be a known or workable etch. Each value is the energy of its equation's right side less the left, so a large positive one is a very unfavourable step. What isn't in square brackets is a gas. Each gas is the one written molecule, though some would condense or form dimers, as those of Al and Ga do strongly. Plane-wave PAW DFT, with no zero-point terms. Learned potentials proposed the structures, r²SCAN+rVV10 converged them, and any other method is a single point on those. RPBE has no dispersion term, so can put a state that dispersion binds, as it does a large adsorbed molecule, far too high. This sort of step hasn't been checked against measurements on surfaces."], "members": [{"member": "Co(0001) with an adatom", "note": "[surface] + 4 CO → [flat surface] + Co(CO)₄. No carbonyl was checked against measurements, and these methods may all bind CO far too strongly. The hybrids bind two CO to gaseous CoCl₂, NiCl₂ and CuCl 24 to 59% more weakly than r²SCAN+rVV10 does.", "r²SCAN+rVV10": -3.14, "rev-vdW-DF2": -3.37, "RPBE": -2.96}, {"member": "Mo(110) with an adatom", "note": "[surface] + 4 CO → [flat surface] + Mo(CO)₄. No carbonyl was checked against measurements, and these methods may all bind CO far too strongly. The hybrids bind two CO to gaseous CoCl₂, NiCl₂ and CuCl 24 to 59% more weakly than r²SCAN+rVV10 does.", "r²SCAN+rVV10": -2.54, "rev-vdW-DF2": -2.39, "RPBE": -2.33}, {"member": "Ni(111) with an adatom", "note": "[surface] + 4 CO → [flat surface] + Ni(CO)₄. No carbonyl was checked against measurements, and these methods may all bind CO far too strongly. The hybrids bind two CO to gaseous CoCl₂, NiCl₂ and CuCl 24 to 59% more weakly than r²SCAN+rVV10 does. Its own record lists a doubt.", "r²SCAN+rVV10": -4.27, "rev-vdW-DF2": -3.98, "RPBE": -3.65}, {"member": "Ru(0001) with an adatom", "note": "[surface] + 4 CO → [flat surface] + Ru(CO)₄. No carbonyl was checked against measurements, and these methods may all bind CO far too strongly. The hybrids bind two CO to gaseous CoCl₂, NiCl₂ and CuCl 24 to 59% more weakly than r²SCAN+rVV10 does. Its own record lists a doubt.", "r²SCAN+rVV10": -3.78, "rev-vdW-DF2": -3.71, "RPBE": -3.62}, {"member": "W(110) with an adatom", "note": "[surface] + 4 CO → [flat surface] + W(CO)₄. No carbonyl was checked against measurements, and these methods may all bind CO far too strongly. The hybrids bind two CO to gaseous CoCl₂, NiCl₂ and CuCl 24 to 59% more weakly than r²SCAN+rVV10 does.", "r²SCAN+rVV10": -1.99, "rev-vdW-DF2": -1.82, "RPBE": -1.77}], "agreement": {"margin": 0.03, "rev-vdW-DF2 against r²SCAN+rVV10": {"on_each_member's_sign": {"agree": 5, "disagree": 0}, "on_each_pair's_order": {"agree": 10, "disagree": 0}, "mean_difference": 0.09, "mean_absolute_difference_as_percent_of_the_mean_size": 5.8, "mean_absolute_difference_in_changes_between_members_as_percent_of_their_mean_size": 19.7}, "RPBE against r²SCAN+rVV10": {"on_each_member's_sign": {"agree": 5, "disagree": 0}, "on_each_pair's_order": {"agree": 9, "disagree": 0, "too_close_to_tell": 1}, "mean_difference": 0.278, "mean_absolute_difference_as_percent_of_the_mean_size": 8.8, "mean_absolute_difference_in_changes_between_members_as_percent_of_their_mean_size": 16.6}}}, {"quantity": "the energy of the whole removal from the bulk crystal, in eV", "methods_and_checks": ["A model of a step in thermal atomic layer etching. Materials and reagents are varied systematically, so this pair needn't be a known or workable etch. Each value is the energy of its equation's right side less the left, so a large positive one is a very unfavourable step. What isn't in square brackets is a gas. Each gas is the one written molecule, though some would condense or form dimers, as those of Al and Ga do strongly. Plane-wave PAW DFT, with no zero-point terms. Learned potentials proposed the structures, r²SCAN+rVV10 converged them, and any other method is a single point on those. RPBE has no dispersion term, so can put a state that dispersion binds, as it does a large adsorbed molecule, far too high. This sort of step hasn't been checked against measurements on surfaces."], "members": [{"member": "Co(0001) with an adatom", "note": "[Co's share of the crystal] + 4 CO → Co(CO)₄. No carbonyl was checked against measurements, and these methods may all bind CO far too strongly. The hybrids bind two CO to gaseous CoCl₂, NiCl₂ and CuCl 24 to 59% more weakly than r²SCAN+rVV10 does. It doesn't depend on the face.", "r²SCAN+rVV10": -2.29, "rev-vdW-DF2": -2.3, "RPBE": -2.11}, {"member": "Mo(110) with an adatom", "note": "[Mo's share of the crystal] + 4 CO → Mo(CO)₄. No carbonyl was checked against measurements, and these methods may all bind CO far too strongly. The hybrids bind two CO to gaseous CoCl₂, NiCl₂ and CuCl 24 to 59% more weakly than r²SCAN+rVV10 does. It doesn't depend on the face.", "r²SCAN+rVV10": -1.61, "rev-vdW-DF2": -1.51, "RPBE": -1.56}, {"member": "Ni(111) with an adatom", "note": "[Ni's share of the crystal] + 4 CO → Ni(CO)₄. No carbonyl was checked against measurements, and these methods may all bind CO far too strongly. The hybrids bind two CO to gaseous CoCl₂, NiCl₂ and CuCl 24 to 59% more weakly than r²SCAN+rVV10 does. It doesn't depend on the face. Its own record lists a doubt.", "r²SCAN+rVV10": -2.97, "rev-vdW-DF2": -2.84, "RPBE": -2.65}, {"member": "Ru(0001) with an adatom", "note": "[Ru's share of the crystal] + 4 CO → Ru(CO)₄. No carbonyl was checked against measurements, and these methods may all bind CO far too strongly. The hybrids bind two CO to gaseous CoCl₂, NiCl₂ and CuCl 24 to 59% more weakly than r²SCAN+rVV10 does. It doesn't depend on the face. Its own record lists a doubt.", "r²SCAN+rVV10": -2.05, "rev-vdW-DF2": -1.98, "RPBE": -2.03}, {"member": "W(110) with an adatom", "note": "[W's share of the crystal] + 4 CO → W(CO)₄. No carbonyl was checked against measurements, and these methods may all bind CO far too strongly. The hybrids bind two CO to gaseous CoCl₂, NiCl₂ and CuCl 24 to 59% more weakly than r²SCAN+rVV10 does. It doesn't depend on the face.", "r²SCAN+rVV10": -0.81, "rev-vdW-DF2": -0.83, "RPBE": -0.83}], "agreement": {"margin": 0.03, "rev-vdW-DF2 against r²SCAN+rVV10": {"on_each_member's_sign": {"agree": 5, "disagree": 0}, "on_each_pair's_order": {"agree": 10, "disagree": 0}, "mean_difference": 0.054, "mean_absolute_difference_as_percent_of_the_mean_size": 3.4, "mean_absolute_difference_in_changes_between_members_as_percent_of_their_mean_size": 8.2}, "RPBE against r²SCAN+rVV10": {"on_each_member's_sign": {"agree": 5, "disagree": 0}, "on_each_pair's_order": {"agree": 10, "disagree": 0}, "mean_difference": 0.11, "mean_absolute_difference_as_percent_of_the_mean_size": 6.1, "mean_absolute_difference_in_changes_between_members_as_percent_of_their_mean_size": 16.8}}}]}